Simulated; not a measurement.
{"what": "One Ar atom of 50 eV hits bare monoclinic HfO₂(-111), along the normal, as an ion from a plasma would", "aimed_at": "point 2 of an evenly scattered sequence", "series": "Other records change one of the energy, the projectile, the angle, the aim and the surface.", "method": "Born–Oppenheimer dynamics on r²SCAN forces from plane-wave PAW DFT in VASP, at a cutoff of 400 eV, with the PAW files O_GW_new, Hf_sv_GW and Ar_GW, the Γ point, Gaussian smearing of 0.08 eV and no dipole correction. Our script moved the atoms by velocity Verlet, with a varying time step. The slab was relaxed in r²SCAN, to forces of 0.03 eV/Å, and starts at rest, with no thermal or zero-point motion. The Ar arrives as a neutral atom with 50 eV far from the surface, and stands for an ion that has been neutralised on its way in. The atoms at the slab's back are on weak springs, with friction and a mass of at least 16 daltons, so that they take up the shock as a deep solid would. Atoms over 4.6 Å to the side of the first contact have a weaker friction, which takes up what would have spread sideways, unless the projectile has touched them or they're off their sites. Spin-polarised states are tried as atoms come loose. They're also tried every 70 steps while a bond is broken. If a trial's state is lower, and the atom or group that gains the moment is loose, that gets the difference back as motion, having been pulled back by too high a state. Otherwise the difference is lost. Whatever comes clear of the slab is taken out of the cell, and its energy is corrected for the rest of its way by calculating it and the slab apart. The run ends 60 fs after the last atom had 1 eV or was on its way out, or at a limit of time or steps. It goes on for up to 510 fs after the hardest collision while a halogen, or a projectile heavier than He, is driven in and most of the energy is potential, since it may then rebound. If a bond has changed, an atom other than H is over 2 Å from its place, or the slab has gained or lost an atom, it's then relaxed with its back held, which is a sudden quench.", "surface": "The slab was cut from the bulk crystal, with 3 trilayers, of which the lowest is held. Its back is bare and relaxed. For this impact it was thickened by 3.2 Å of its crystal. The cell is Hf₄₈O₉₆, over 131 Å², and 12.0 Å thick. Here only 27 atoms count as its back, and the rest are free.", "known_errors": "This is one trajectory, and no yield or mean. The first collision changes smoothly with the aim and the energy, but what leaves and what damage stays can change wholly with a shift of a few tenths of an Å, as a real surface's vibrations would bring. The surface is undamaged, where one under a plasma is soon disordered. The electrons stay in their ground state, so an ion's neutralisation energy and any heating of the electrons are left out. Along the part of its path that lies no more than 1 Å outside the slab, Lindhard and Scharff's formula puts the projectile's loss to them at 3.6 eV (7% of its energy), which is only a rough guide for so slow an atom, and ignores the slab's gap, which should lessen it. The usual cells' sizes and frictions were tested with the learned potential NEP89 and a ZBL repulsion, on 780 impacts of Ar at 25 to 75 eV on 13 surfaces, against cells of about 800 to 1,500 atoms, which for the amorphous ones were wider but no deeper. The projectile's fate was the same in 97%, and the energy that it kept differed by a mean 0.4% of the impact's. Where either cell lost an atom off its top, both lost as many in about 70%. The counts of broken bonds differed by 28% of their mean. This sort of impact hasn't been checked against measurements.", "depths": "Depths count down from the host's top, which is the highest atom of its own elements in the slab at rest, outside any loose molecule, and are negative above that. Bonds are judged by distance.", "first_atoms_near_the_line_of_flight_in_r²SCAN": [{"atom": "O", "depth_Å": 0.96, "off_the_line_by_Å": 0.83, "bonded_to": "3 Hf", "its_shortest_bond_Å": 2.05, "Bader_charge_e": -1.31}, {"atom": "Hf", "depth_Å": 1.48, "off_the_line_by_Å": 1.46, "bonded_to": "6 O", "its_shortest_bond_Å": 2.05, "Bader_charge_e": 2.61}, {"atom": "O", "depth_Å": 1.97, "off_the_line_by_Å": 1.94, "bonded_to": "4 Hf", "its_shortest_bond_Å": 2.11, "Bader_charge_e": -1.35}, {"atom": "O", "depth_Å": 3.54, "off_the_line_by_Å": 1.12, "bonded_to": "4 Hf", "its_shortest_bond_Å": 2.09, "Bader_charge_e": -1.34}], "outcome_in_r²SCAN": "The Ar is reflected, and keeps 3.86 eV (7.7% of its energy). Nothing else leaves within 454 fs. Once relaxed, atoms of the slab that have moved by over 1 Å: 3 O (the deepest began 3.1 Å beneath the host's top), of which 1 took a like atom's place. The furthest move is 2.86 Å. Bonds between its remaining atoms that are broken: 5 Hf–O. New ones: 4 Hf–O (2.03 to 2.39 Å).", "the_trajectory_in_r²SCAN": {"fs": 454, "steps": 190, "the_projectile's_greatest_depth_Å": 2.84, "its_closest_approaches_Å": {"Hf": 1.64, "O": 1.52}, "what_came_clear": [{"what": "Ar", "through": "the top", "clear_after_fs": 343, "kinetic_energy_far_away_eV": 3.86, "degrees_from_the_normal": 20, "turned_by_degrees": 160, "cost_of_the_rest_of_its_way_when_taken_out_eV": 0.02}], "greatest_kinetic_energy_of_one_of_the_slab's_atoms_eV": {"O": {"in_the_trajectory": 13.49, "from_a_head-on_collision_of_two_free_atoms": 40.84}, "Hf": {"in_the_trajectory": 6.91, "from_a_head-on_collision_of_two_free_atoms": 29.89}}, "where_the_energy_is_at_the_end_eV": {"the_motion_of_all_that_left": 3.86, "the_motion_of_all_that_stayed": 13.18, "potential_energy": 14.83, "taken_up_by_friction": 18.82, "lost_by_the_total's_error": -0.68}, "some_steps": {"columns": ["fs", "the projectile's depth, Å", "its kinetic energy, eV", "its nearest atom, Å", "the slab's kinetic energy, eV", "the potential energy, eV"], "rows": [[0.8, -2.77, 50.03, "O 3.58", 0.0, -0.03], [5.0, -2.12, 49.99, "O 3.10", 0.0, 0.0], [9.2, -1.47, 49.53, "O 2.57", 0.0, 0.46], [13.4, -0.82, 46.7, "O 1.99", 0.1, 3.18], [17.9, -0.18, 36.32, "O 1.57", 2.36, 11.32], [23.4, 0.44, 19.47, "O 1.67", 12.23, 18.26], [26.5, 0.69, 11.99, "Hf 1.64", 15.44, 22.6], [31.8, 0.97, 12.63, "Hf 1.85", 18.12, 19.25], [93.7, 2.69, 1.41, "O 2.21", 18.64, 29.05], [214.4, 1.0, 1.08, "O 2.27", 16.84, 25.88], [279.7, -0.44, 3.21, "O 2.55", 15.18, 22.33], [339.9, -2.82, 3.88, "O 3.99", 15.04, 18.75], [380.4, null, null, null, 13.15, 18.47], [420.8, null, null, null, 12.72, 17.02]]}}, "the_hardest_collision": {"about": "The step with the greatest force on the projectile, before anything had left. Its potential energy counts from the slab at rest and the projectile far away, and is a single point in each method on r²SCAN's structures.", "fs": 26.5, "depth_Å": 0.69, "nearest_atom": "Hf", "distance_Å": 1.64, "r²SCAN_force_eV_per_Å": 51.8, "the_projectile's_kinetic_energy_eV": 11.99, "potential_energy_eV": {"r²SCAN": 22.6, "r²SCAN+rVV10": 22.34, "PBEsol": 21.42, "RPBE": 23.42}, "the_methods'_spread": "2.00 eV, which is 4% of the impact's energy"}, "afterwards": {"about": "The slab was relaxed in r²SCAN to forces of 0.07 eV/Å, which can leave a few tenths of an eV of strain. The lasting energy is that of this slab, and of each atom or group that was taken out, relaxed and at rest, over the untouched slab's and the free projectile's. The other methods' are single points on r²SCAN's structures.", "lasting_energy_eV (negative is downhill)": {"r²SCAN": 1.04, "r²SCAN+rVV10": 0.96, "PBEsol": 0.96, "RPBE": 1.13}, "methods_on_its_sign": "they agree", "starting_places_with_no_like_atom_within_1_Å": "2 O", "the_furthest_moves_of_over_1_Å": ["O from -0.75 0.35 -0.96 to -2.06 1.56 -3.19", "O from -1.93 1.74 -3.14 to -0.38 3.42 -2.38", "O from 0.04 2.67 -1.17 to -0.30 1.37 -0.54"]}, "starting_structure": {"about": "36 atoms at and beneath the first contact, relaxed in r²SCAN. All places are in Cartesian Å, with x and y from the aim, and z from the host's top. The line of flight crosses x = y = 0 at z = 2.00.", "cell": [[11.87, 0.0, 0.0], [-4.945, 11.033, 0.0], [0.0, 0.0, 26.0]], "r²SCAN_gap_on_these_k-points_eV": 4.42, "atoms": ["O -0.51 -2.20 0.00", "O 0.15 5.15 0.00", "O -3.18 0.56 -0.44", "O 2.43 -3.12 -0.44", "O 3.09 4.24 -0.44", "O 3.02 0.48 -0.56", "O -3.25 -3.20 -0.56", "O -2.59 4.16 -0.56", "Hf -2.03 -1.33 -0.90", "Hf 4.23 2.35 -0.90", "O -0.75 0.35 -0.96", "O 0.04 2.67 -1.17", "O -0.62 -4.68 -1.17", "Hf -1.98 2.09 -1.18", "Hf 3.62 -1.58 -1.18", "Hf -5.03 0.66 -1.43", "Hf 0.58 -3.01 -1.43", "Hf 1.24 4.34 -1.43", "Hf 1.16 0.88 -1.48", "O 1.58 -1.12 -1.97", "O -4.02 2.55 -1.97", "O 2.39 2.46 -2.18", "O -3.88 -1.22 -2.18", "O -1.11 -2.08 -2.50", "O -1.93 1.74 -3.14", "O 3.68 -1.94 -3.14", "O 0.78 0.81 -3.54", "O 0.91 -2.97 -3.76", "Hf 1.93 -1.05 -4.08", "O 3.20 0.56 -4.22", "Hf 2.08 2.40 -4.30", "Hf -1.12 -2.53 -4.49", "O -2.25 -0.71 -4.62", "Hf -0.98 0.87 -4.77", "O 0.01 2.82 -5.07", "O 0.17 -0.96 -5.28"]}, "run_times": ["r²SCAN relaxation in VASP (144 atoms): 2,528 s on 32 vCPUs (Intel Xeon).", "single points of a free atom or molecule in VASP, in several spin states (r²SCAN) (1 atoms): 32 s on 16 vCPUs (AMD EPYC).", "a leg of a r²SCAN trajectory in VASP, 4 runs (145 atoms): 2,779 to 7,436 s each on 32 vCPUs (AMD EPYC).", "single points in VASP (r²SCAN, r²SCAN+rVV10, PBEsol, RPBE), 3 runs (144 to 145 atoms): 370 to 798 s each on 32 vCPUs (AMD EPYC, Intel Xeon).", "single points of a free atom or molecule in VASP, in several spin states (r²SCAN, r²SCAN+rVV10, PBEsol, RPBE) (1 atoms): 54 s on 16 vCPUs (AMD EPYC).", "r²SCAN relaxation in VASP, after an impact (144 atoms): 5,075 s on 32 vCPUs (Intel Xeon).", "r²SCAN single point in VASP, with Bader's charges by critic2 (144 atoms): 340 s on 32 vCPUs (Intel Xeon)."]}